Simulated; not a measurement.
{"material": "Fm-3m ScS(100) on I4₁/amd Mg₂NF(001)", "family": "metals on semiconductors and insulators", "design": {"substrate": "Mg2NF", "film": "ScS", "fit": 1}, "method": "One abrupt interface between two stoichiometric slabs in vacuum, at 0 K, with the film strained to the substrate. Each crystal was relaxed beforehand in r²SCAN+rVV10 in VASP. The learned potential PET-MAD ranked its faces and endings, and with D3 chose the arrangement, and but for a ferromagnet set the film's thinning and inner displacements and each slab's far face, which DFT holds as they are. r²SCAN+rVV10 in our DFT code (PAW, 480 eV, dipole correction) relaxed up to 6 Å on each side of the interface, and the same atoms of each slab alone, for up to three pairs of endings. The values are those of the pair with the highest work of separation less what its two cuts cost in the potential. Band edges are those of the unstrained bulk crystals in HSE06, plus any spin–orbit shift from r²SCAN in VASP, lined up by the atoms' potentials in each slab's middle, and followed to the interface along any field there.", "check_against_measurements": {"summary": "The barriers were compared with published measurements on 249 pairs, whatever face was measured and with a pair's two barriers related by its measured gap, and were 0.45 eV off for electrons and 0.53 for holes (root mean square), with the largest misses on wide gaps. Their differences between two substrates under one metal beat predicting none, though for electrons only narrowly without the gaps of over 5 eV, but those between two metals on one substrate didn't: they were 0.44 eV off against 0.38, though 70% of those measured at 0.2 eV or more had the right sign. The works were compared with those of 62 pairs, mostly from liquid drops on ceramics or glass and then raised by 28% (the median by which the solid metals' calculated surface energies exceed their liquids' measured surface tensions), and were 0.76 J/m² too high on average, most of all on nitrides, SiC and diamond, and their differences were worse than predicting none (1.04 against 0.54 J/m²). The dipole is unchecked. Where two metals' barriers were calculated to differ by 0.65 eV or more, the measured difference was typically a third of that, so a ranking of metals is the calculation's, and may not hold in real contacts. The 25 electron barriers that were calculated at 0.6 eV or less, with 1.5 eV or more for holes, were 0.5 eV too low on average. About a fifth of the library was added after this comparison: most of its magnets, ordered alloys and semimetals, every crystal of over 24 atoms, and those with Pr, Nd or a noble gas. Eleven electron barriers with those metals, seven of them Cr's, were then 0.77 eV off, or 0.43 without Cr on BN, which was 2.2 eV too low. Three more were stopped unfinished.", "properties": {"electron barrier": {"bar": "missed, with an error in a change of substrate of 0.63 eV, against a bar of 0.40 and 1.31 for predicting no change", "least_change_taken_as_resolved": "0.65 eV"}, "hole barrier": {"bar": "missed, with an error in a change of substrate of 0.80 eV, against a bar of 0.40 and 1.71 for predicting no change", "least_change_taken_as_resolved": "0.8 eV"}}, "failed": {"a barrier's change between two metals on one substrate": "an error of 0.44 eV, against a bar of 0.40 and 0.38 for predicting no change", "work of separation": "an error in a change of 1.04 J/m², against a bar of 0.45 and 0.54 for predicting no change"}}, "warnings": ["Nothing tests whether the two crystals would react, or whether this interface could be grown. Other faces, endings or oxygen contents can give very different values."], "caution": "Some of these results are doubtful; see the notes after them.", "substrate": {"formula": "Mg2NF", "space_group": "I4_1/amd", "lattice_lengths_A": [4.156, 4.156, 9.986], "face": "(001)", "cells_in_the_ending": 1, "outer_planes_before_relaxing": "Mg, NF at 0.4 Å, Mg at 0.7 Å, Mg at 2.5 Å", "hse06_gap_eV": 3.67, "spin_orbit_coupling_included": false, "bare_ionisation_energy_eV": 4.92, "bare_electron_affinity_eV": 1.25}, "film": {"formula": "ScS", "space_group": "Fm-3m", "lattice_lengths_A": [5.205, 5.205, 5.205], "face": "(100)", "cells_in_the_ending": 1, "outer_planes_before_relaxing": "ScS, ScS at 2.6 Å", "bare_work_function_eV": 2.69}, "fit": "5 cells of ScS(100) on 4 of Mg₂NF(001), with [031] along [100], in 69.1 Å² and 178 atoms; the film is strained by +1.0% and +1.0% in the plane and −0.1% along its normal", "values": {"electron_barrier_eV": 0.96, "hole_barrier_eV": 2.71, "work_of_separation_J_per_m2": 0.61, "shortest_distance_across_A": 2.34, "interface_dipole_eV": 0.48}, "standard_errors": {}, "definitions": {"electron_barrier_eV": "The substrate's conduction edge less the Fermi level.", "hole_barrier_eV": "The Fermi level less the substrate's valence edge.", "work_of_separation_J_per_m2": "The energy to part the interface into two relaxed slabs, with the film still strained.", "shortest_distance_across_A": "The shortest distance between an atom of the substrate and one of the film.", "interface_dipole_eV": "How far joining raises the film's levels against the substrate's, from where a common vacuum level puts them."}, "search": ["the learned potential PET-MAD, with D3's dispersion, relaxed 32 placings, and has a work of separation of 0.71 J/m² for this one", "Mg₂NF ends, before relaxing and in one cell of its face, in Mg, NF at 0.4 Å, Mg at 0.7 Å, Mg at 2.5 Å", "ScS ends, before relaxing and in one cell of its face, in ScS, ScS at 2.6 Å"], "other_endings": [], "bonding": "shortest distance across 2.34 Å (Sc–F, the film's atom first); contacts within 1.17 times their covalent radii and 0.7 Å of both atoms' shortest: Sc–F 1.4 per nm² at 2.34 Å, S–Mg 2.9 per nm² at 2.57 Å, Sc–Mg 5.8 per nm² at 3.21–3.58 Å", "structure": {"cell_A": [[8.312, 0.0, 0.0], [0.0, 8.312, 0.0], [0.0, 0.0, 44.8]], "symbols": "Mg N F Mg Mg N F Mg Mg N F Mg Mg N F Mg Mg N F Mg Mg N F Mg Mg N F Mg Mg N F Mg Mg N F Mg Mg N F Mg Mg N F Mg Mg N F Mg Mg N F Mg Mg N F Mg Mg N F Mg Mg N F Mg Mg N F Mg Mg N F Mg Mg N F Mg Mg N F Mg Mg N F Mg Mg N F Mg Mg N F Mg Mg N F Mg Mg N F Mg Mg N F Mg Mg N F Mg Mg N F Mg Mg N F Mg Mg N F Mg Mg N F Mg Mg N F Mg Sc S Sc S Sc S Sc S Sc S Sc S Sc S Sc S Sc S Sc S Sc S Sc S Sc S Sc S Sc S Sc S Sc S Sc S Sc S Sc S Sc S Sc S Sc S Sc S Sc S", "substrate_atoms": 128, "positions_from_the_learned_potential_A": [[2.07, 2.08, 7.02], [2.07, 4.16, 7.35], [4.15, 2.08, 7.08], [8.31, 8.31, 7.61], [2.08, 4.16, 9.44], [4.15, 4.16, 9.82], [2.08, 2.08, 9.88], [8.31, 2.08, 10.21], [4.16, 4.16, 11.95], [4.16, 2.08, 12.32], [2.08, 4.16, 12.32], [2.08, 2.08, 12.69], [4.16, 2.08, 14.45], [2.08, 2.08, 14.82], [4.16, 4.16, 14.82], [2.08, 0.0, 15.19], [2.08, 2.08, 16.94], [2.08, 4.16, 17.31], [4.16, 2.08, 17.31], [0.0, 0.0, 17.68], [2.08, 4.16, 19.44], [4.16, 4.16, 19.81], [2.08, 2.08, 19.81], [0.0, 2.08, 20.18], [4.16, 4.16, 21.92], [4.14, 2.1, 22.26], [2.07, 4.13, 22.54], [2.03, 2.08, 22.62], [4.1, 2.07, 24.33], [2.07, 1.95, 24.84], [0.0, 0.0, 24.43], [2.13, 8.23, 24.68], [2.07, 6.23, 7.02], [2.07, 0.0, 7.35], [4.15, 6.23, 7.08], [8.31, 4.15, 7.61], [2.08, 8.31, 9.44], [4.15, 8.31, 9.82], [2.08, 6.23, 9.88], [8.31, 6.23, 10.21], [4.16, 8.31, 11.95], [4.16, 6.23, 12.32], [2.08, 8.31, 12.32], [2.08, 6.23, 12.69], [4.16, 6.23, 14.45], [2.08, 6.23, 14.82], [4.16, 8.31, 14.82], [2.08, 4.16, 15.19], [2.08, 6.23, 16.94], [2.08, 8.31, 17.31], [4.16, 6.23, 17.31], [0.0, 4.16, 17.68], [2.08, 8.31, 19.44], [4.16, 8.31, 19.81], [2.08, 6.23, 19.81], [0.0, 6.23, 20.18], [4.16, 0.0, 21.93], [4.18, 6.22, 22.26], [2.06, 8.29, 22.5], [2.1, 6.16, 22.62], [4.22, 6.25, 24.33], [2.23, 6.18, 24.85], [0.0, 4.16, 25.12], [2.16, 4.07, 24.97], [6.23, 2.08, 7.02], [6.23, 4.16, 7.35], [8.31, 2.08, 7.08], [4.15, 8.31, 7.61], [6.23, 4.16, 9.44], [8.31, 4.16, 9.82], [6.23, 2.08, 9.88], [4.15, 2.08, 10.21], [8.31, 4.16, 11.95], [8.31, 2.08, 12.32], [6.23, 4.16, 12.32], [6.23, 2.08, 12.69], [8.31, 2.08, 14.45], [6.23, 2.08, 14.82], [8.31, 4.16, 14.82], [6.23, 0.0, 15.19], [6.23, 2.08, 16.94], [6.23, 4.16, 17.31], [8.31, 2.08, 17.31], [4.16, 0.0, 17.68], [6.23, 4.16, 19.44], [8.31, 4.16, 19.81], [6.23, 2.08, 19.81], [4.16, 2.08, 20.18], [0.0, 4.16, 21.92], [8.29, 2.11, 22.35], [6.24, 4.18, 22.54], [6.22, 2.15, 22.62], [8.28, 2.06, 24.59], [6.09, 2.13, 24.85], [4.16, 0.0, 24.19], [6.18, 0.08, 24.69], [6.23, 6.23, 7.02], [6.23, 0.0, 7.35], [8.31, 6.23, 7.08], [4.15, 4.15, 7.61], [6.23, 8.31, 9.44], [8.31, 8.31, 9.82], [6.23, 6.23, 9.88], [4.15, 6.23, 10.21], [8.31, 8.31, 11.95], [8.31, 6.23, 12.32], [6.23, 8.31, 12.32], [6.23, 6.23, 12.69], [8.31, 6.23, 14.45], [6.23, 6.23, 14.82], [8.31, 8.31, 14.82], [6.23, 4.16, 15.19], [6.23, 6.23, 16.94], [6.23, 8.31, 17.31], [8.31, 6.23, 17.31], [4.16, 4.16, 17.68], [6.23, 8.31, 19.44], [8.31, 8.31, 19.81], [6.23, 6.23, 19.81], [4.16, 6.23, 20.18], [0.0, 8.31, 21.97], [0.03, 6.2, 22.35], [6.26, 0.03, 22.5], [6.28, 6.23, 22.62], [0.04, 6.26, 24.59], [6.25, 6.36, 24.83], [4.16, 4.16, 24.46], [6.16, 4.24, 24.97], [1.68, 0.84, 37.49], [0.85, 6.66, 37.78], [0.84, 6.66, 35.11], [1.67, 0.84, 35.03], [1.67, 0.84, 32.49], [0.84, 6.66, 32.49], [0.77, 6.66, 29.93], [1.72, 0.87, 29.86], [1.98, 1.35, 27.26], [0.48, 6.74, 27.35], [3.34, 5.83, 37.49], [2.51, 3.33, 37.78], [2.51, 3.33, 35.11], [3.34, 5.83, 35.03], [3.34, 5.83, 32.49], [2.5, 3.34, 32.49], [2.49, 3.4, 29.96], [3.3, 5.88, 29.84], [2.83, 6.16, 27.16], [2.59, 3.7, 27.4], [6.66, 7.49, 37.49], [5.83, 5.0, 37.78], [5.83, 5.0, 35.11], [6.66, 7.49, 35.03], [6.66, 7.49, 32.49], [5.83, 5.0, 32.49], [5.84, 4.93, 29.96], [6.61, 7.46, 29.86], [6.35, 6.98, 27.27], [5.74, 4.62, 27.4], [0.01, 4.17, 37.49], [7.49, 1.67, 37.78], [7.49, 1.67, 35.11], [0.01, 4.16, 35.03], [0.01, 4.17, 32.49], [7.49, 1.67, 32.49], [7.57, 1.67, 29.93], [0.01, 4.16, 30.02], [0.01, 4.16, 27.6], [7.84, 1.58, 27.35], [5.0, 2.5, 37.49], [4.17, 0.01, 37.78], [4.17, 0.01, 35.11], [5.0, 2.5, 35.03], [5.0, 2.51, 32.49], [4.17, 0.01, 32.49], [4.17, 0.01, 29.85], [5.03, 2.45, 29.84], [5.5, 2.15, 27.16], [4.16, 0.0, 27.15]], "relaxed_positions_A": [[2.07, 2.08, 7.02], [2.07, 4.16, 7.35], [4.15, 2.08, 7.08], [8.31, 8.31, 7.61], [2.08, 4.16, 9.44], [4.15, 4.16, 9.82], [2.08, 2.08, 9.88], [8.31, 2.08, 10.21], [4.16, 4.16, 11.95], [4.16, 2.08, 12.32], [2.08, 4.16, 12.32], [2.08, 2.08, 12.69], [4.16, 2.08, 14.45], [2.08, 2.08, 14.82], [4.16, 4.16, 14.82], [2.08, 0.0, 15.19], [2.08, 2.08, 16.94], [2.08, 4.16, 17.31], [4.16, 2.08, 17.31], [0.0, 0.0, 17.68], [2.08, 4.16, 19.44], [4.16, 4.16, 19.81], [2.08, 2.08, 19.81], [0.0, 2.08, 20.18], [4.16, 4.16, 21.91], [4.14, 2.09, 22.29], [2.08, 4.14, 22.22], [2.05, 2.11, 22.69], [4.13, 2.11, 24.43], [2.06, 2.03, 24.81], [-0.0, -0.0, 24.64], [2.13, 8.26, 24.88], [2.07, 6.23, 7.02], [2.07, 0.0, 7.35], [4.15, 6.23, 7.08], [8.31, 4.15, 7.61], [2.08, 8.31, 9.44], [4.15, 8.31, 9.82], [2.08, 6.23, 9.88], [8.31, 6.23, 10.21], [4.16, 8.31, 11.95], [4.16, 6.23, 12.32], [2.08, 8.31, 12.32], [2.08, 6.23, 12.69], [4.16, 6.23, 14.45], [2.08, 6.23, 14.82], [4.16, 8.31, 14.82], [2.08, 4.16, 15.19], [2.08, 6.23, 16.94], [2.08, 8.31, 17.31], [4.16, 6.23, 17.31], [0.0, 4.16, 17.68], [2.08, 8.31, 19.44], [4.16, 8.31, 19.81], [2.08, 6.23, 19.81], [0.0, 6.23, 20.18], [4.16, -0.0, 22.0], [4.17, 6.22, 22.29], [2.06, 8.29, 22.51], [2.09, 6.15, 22.69], [4.18, 6.2, 24.43], [2.14, 6.15, 24.81], [-0.0, 4.16, 25.57], [2.14, 4.09, 25.29], [6.23, 2.08, 7.02], [6.23, 4.16, 7.35], [8.31, 2.08, 7.08], [4.15, 8.31, 7.61], [6.23, 4.16, 9.44], [8.31, 4.16, 9.82], [6.23, 2.08, 9.88], [4.15, 2.08, 10.21], [8.31, 4.16, 11.95], [8.31, 2.08, 12.32], [6.23, 4.16, 12.32], [6.23, 2.08, 12.69], [8.31, 2.08, 14.45], [6.23, 2.08, 14.82], [8.31, 4.16, 14.82], [6.23, 0.0, 15.19], [6.23, 2.08, 16.94], [6.23, 4.16, 17.31], [8.31, 2.08, 17.31], [4.16, 0.0, 17.68], [6.23, 4.16, 19.44], [8.31, 4.16, 19.81], [6.23, 2.08, 19.81], [4.16, 2.08, 20.18], [-0.0, 4.16, 21.91], [8.29, 2.1, 22.34], [6.23, 4.17, 22.22], [6.23, 2.16, 22.69], [8.29, 2.07, 24.6], [6.18, 2.16, 24.81], [4.16, -0.0, 24.43], [6.18, 0.06, 24.88], [6.23, 6.23, 7.02], [6.23, 0.0, 7.35], [8.31, 6.23, 7.08], [4.15, 4.15, 7.61], [6.23, 8.31, 9.44], [8.31, 8.31, 9.82], [6.23, 6.23, 9.88], [4.15, 6.23, 10.21], [8.31, 8.31, 11.95], [8.31, 6.23, 12.32], [6.23, 8.31, 12.32], [6.23, 6.23, 12.69], [8.31, 6.23, 14.45], [6.23, 6.23, 14.82], [8.31, 8.31, 14.82], [6.23, 4.16, 15.19], [6.23, 6.23, 16.94], [6.23, 8.31, 17.31], [8.31, 6.23, 17.31], [4.16, 4.16, 17.68], [6.23, 8.31, 19.44], [8.31, 8.31, 19.81], [6.23, 6.23, 19.81], [4.16, 6.23, 20.18], [-0.0, 8.31, 22.02], [0.02, 6.21, 22.34], [6.25, 0.02, 22.51], [6.26, 6.2, 22.69], [0.02, 6.24, 24.6], [6.25, 6.28, 24.81], [4.16, 4.16, 24.78], [6.17, 4.22, 25.29], [1.66, 0.83, 37.98], [0.83, 6.65, 38.28], [0.83, 6.65, 35.6], [1.66, 0.83, 35.52], [1.66, 0.83, 32.99], [0.83, 6.65, 32.99], [0.83, 6.69, 30.35], [1.67, 0.85, 30.41], [1.71, 0.97, 27.9], [0.75, 6.7, 27.74], [3.33, 5.81, 37.98], [2.49, 3.32, 38.28], [2.49, 3.32, 35.6], [3.32, 5.81, 35.52], [3.32, 5.82, 32.99], [2.49, 3.32, 32.99], [2.51, 3.34, 30.35], [3.32, 5.84, 30.39], [3.19, 5.94, 27.86], [2.55, 3.42, 27.75], [6.65, 7.48, 37.98], [5.82, 4.98, 38.28], [5.82, 4.98, 35.6], [6.65, 7.48, 35.52], [6.65, 7.48, 32.99], [5.82, 4.99, 32.99], [5.8, 4.97, 30.35], [6.63, 7.46, 30.41], [6.6, 7.35, 27.9], [5.76, 4.89, 27.75], [0.0, 4.15, 37.98], [7.48, 1.66, 38.28], [7.48, 1.66, 35.6], [-0.0, 4.15, 35.52], [-0.0, 4.16, 32.99], [7.48, 1.66, 32.99], [7.48, 1.62, 30.35], [-0.0, 4.15, 30.43], [-0.0, 4.16, 27.91], [7.56, 1.61, 27.74], [4.99, 2.49, 37.98], [4.16, -0.0, 38.28], [4.16, -0.0, 35.6], [4.99, 2.49, 35.52], [4.99, 2.49, 32.99], [4.15, -0.0, 32.99], [4.15, -0.0, 30.29], [4.99, 2.48, 30.39], [5.12, 2.37, 27.86], [4.16, 0.0, 27.6]], "largest_force_eV_per_A": 0.063}, "notes_on_the_results": {"known_limit": "Against measurements of liquid metals on crystals with a gap, this method's works of separation did worse than predicting no change. They are those of ideal, clean faces, and can be many times the measured ones, above all on diamond, SiC and nitrides. Our DFT code often warns that a k-mesh, which is shifted off Γ, lacks the crystal's symmetry. For 107 bulk crystals with that warning, the HSE06 gaps were within 0.1 eV of VASP's. Its effect on the slabs is untested. "}, "run_times": ["structure search with the learned potential PET-MAD and D3 (178 atoms): 348 s on 16 vCPUs (AMD EPYC).", "r²SCAN+rVV10 potentials and edges of a bulk crystal in our DFT code (8 atoms): 4 s on 16 vCPUs (AMD EPYC).", "HSE06 band edges of a bulk crystal in our DFT code (8 atoms): 4 s on 16 vCPUs (AMD EPYC).", "r²SCAN+rVV10 relaxation of a slab in our DFT code, 3 runs (50 to 178 atoms): 37 to 577 s each on 16 vCPUs (AMD EPYC, Intel Xeon).", "r²SCAN+rVV10 single point of a slab in our DFT code, 3 runs (50 to 178 atoms): 16 to 278 s each on 16 vCPUs (AMD EPYC)."]}